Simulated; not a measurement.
{"subject": "Segregation of Cu to the Σ7 (321)[-111] symmetric tilt boundary of Ir (fcc)", "series": ["Guests at the Σ7 (321)[-111] symmetric tilt boundary of Ir (fcc), in which the guest changes", "Cu at the grain boundaries of Ir (fcc), in which the boundary changes", "Cu at the Σ7 (321)[-111] symmetric tilt boundary of fcc metals, in which the host changes"], "method": "Plane-wave PAW r²SCAN, at a cutoff of 570 eV, with no spin–orbit coupling, zero-point energy or entropy. The periodic cell has 144 sites and one guest for every 0.83 nm² of the boundary, 8.6 Å from its images. Its size is fixed, and its second boundary, whose atoms are held, is 12.6 Å away. The learned potential PET-MAD proposed forms at the boundary from 22 starts. r²SCAN relaxed 7 of those forms, mostly the likeliest to be lowest. The perfect crystal, in a cell of 108 sites, was searched likewise. The starts had the guest both on sites and in holes, and an atom that it replaces goes to the perfect crystal. A guest beside a vacancy wasn't tried, and a large one may lie lower there. Relaxations ran to 0.015 eV/Å, looser than the program's default, on 5 k-points with a Gaussian smearing of 0.25 eV. Each energy is a single point on 29 k-points, at a smearing of 0.15 eV, with a search for lower electronic states, extrapolated to no smearing. In those the program solves a few k-points and interpolates to the rest, which isn't its default, and the search's trials take a coarser mesh. The other cells' meshes are about as dense. The other methods are such single points on r²SCAN's lowest structures, scaled to their own volume of Ir: PBEsol (360 eV, lengths × 0.9959) and RPBE (360 eV, lengths × 1.011). Neighbours are an element's atoms up to 1.25 times as far as its nearest. A segregation energy is a form's energy less that of the guest's lowest form in the perfect crystal, so a negative one means that the boundary binds it. Whether the guest would dissolve or precipitate isn't tested.", "known_errors": "In our tests on 14 cases in metals, twice the area moved the lowest segregation energy by 0.04 eV on average (6% of the mean size, and at most 0.20 eV), and the change in the work of separation by 0.05 eV on average (5% of the mean size, and at most 0.39 eV). Harder searches on other potentials found a form over 0.05 eV lower, in the bulk or at the boundary, in none of 40 random cases, and on the faces in 1 of 40.", "lab_check": "This sort missed its lab check, of segregation energies in metals. Differences between guests' enthalpies in one metal were off by 0.43 eV, or 139% of their measured size. The median of three of our higher-energy boundaries stood for a polycrystal. Ours is the lowest site's energy at 0 K, while a measurement is made hot, and averages over many sites.", "clean_boundary": {"method": "r²SCAN", "crystal": "fcc", "sigma": 7, "disorientation_deg": 38.21, "energy_J_m2": 1.521, "excess_volume_A": 0.28, "work_of_separation_J_m2": 4.77, "roomiest_hole_radius_A": 2.17, "roomiest_hole_radius_in_the_bulk_A": 1.92, "repeat_in_coincidence_cells": 1, "found_by": "A search of 1,725 trials on interatomic potentials, ranked by the learned PET-MAD, varied the grains' slide, the boundary's number of atoms and its repeat, at the crystal's composition. r²SCAN relaxed the lowest candidates, and this is the lowest of those that ended soundly, or the simplest that ties with it."}, "in_the_perfect_crystal": [{"form": "in place of Ir", "r²SCAN": {"site_without_the_guest": {"neighbours": "12 Ir at a mean 2.72 Å", "Voronoi_volume_A3": 14.2}, "guest_to_neighbours_A": {"Ir": [2.71, 2.71, 2.71, 2.71, 2.71, 2.72, 2.72, 2.72, 2.72, 2.72, 2.72, 2.72]}, "guest_Voronoi_volume_A3": 14.2, "largest_move_of_the_host_A": 0.02, "guest_Bader_charge_e": 0.39}}], "at_the_boundary": [{"form": "in place of Ir, 3.5 Å from the plane", "such_places_per_nm2": 7.23, "r²SCAN": {"site_without_the_guest": {"neighbours": "12 Ir at a mean 2.73 Å", "Voronoi_volume_A3": 14.4}, "guest_to_neighbours_A": {"Ir": [2.71, 2.71, 2.71, 2.71, 2.71, 2.72, 2.72, 2.72, 2.74, 2.75, 2.77, 2.79]}, "guest_Voronoi_volume_A3": 14.4, "largest_move_of_the_host_A": 0.02, "guest_Bader_charge_e": 0.39, "segregation_energy_eV": -0.16}}, {"form": "in place of Ir, 1.4 Å from the plane", "such_places_per_nm2": 7.23, "r²SCAN": {"site_without_the_guest": {"neighbours": "11 Ir at a mean 2.73 Å", "Voronoi_volume_A3": 15.2}, "guest_to_neighbours_A": {"Ir": [2.55, 2.64, 2.64, 2.65, 2.69, 2.72, 2.73, 2.76, 2.79, 2.92, 2.93]}, "guest_Voronoi_volume_A3": 15.1, "largest_move_of_the_host_A": 0.14, "guest_Bader_charge_e": 0.34, "segregation_energy_eV": -0.13}}, {"form": "in place of Ir, 0.9 Å from the plane (the roomiest site)", "such_places_per_nm2": 7.23, "r²SCAN": {"site_without_the_guest": {"neighbours": "10 Ir at a mean 2.72 Å", "Voronoi_volume_A3": 15.6}, "guest_to_neighbours_A": {"Ir": [2.49, 2.56, 2.58, 2.6, 2.63, 2.71, 2.73, 2.88, 2.91, 2.95]}, "guest_Voronoi_volume_A3": 15.4, "largest_move_of_the_host_A": 0.1, "guest_Bader_charge_e": 0.36, "segregation_energy_eV": -0.12}}, {"form": "in place of Ir, 2.5 Å from the plane", "such_places_per_nm2": 7.23, "r²SCAN": {"site_without_the_guest": {"neighbours": "11 Ir at a mean 2.70 Å", "Voronoi_volume_A3": 14.7}, "guest_to_neighbours_A": {"Ir": [2.61, 2.63, 2.66, 2.66, 2.7, 2.7, 2.71, 2.72, 2.73, 2.73, 2.75]}, "guest_Voronoi_volume_A3": 14.6, "largest_move_of_the_host_A": 0.05, "guest_Bader_charge_e": 0.37, "segregation_energy_eV": -0.11}}, {"form": "in place of Ir, 0.5 Å from the plane", "such_places_per_nm2": 7.23, "r²SCAN": {"site_without_the_guest": {"neighbours": "9 Ir at a mean 2.62 Å", "Voronoi_volume_A3": 14.7}, "guest_to_neighbours_A": {"Ir": [2.49, 2.57, 2.57, 2.6, 2.61, 2.61, 2.64, 2.7, 2.73]}, "guest_Voronoi_volume_A3": 14.5, "largest_move_of_the_host_A": 0.07, "guest_Bader_charge_e": 0.29, "segregation_energy_eV": -0.08}}, {"form": "in place of Ir, 2.0 Å from the plane", "such_places_per_nm2": 7.23, "r²SCAN": {"site_without_the_guest": {"neighbours": "12 Ir at a mean 2.78 Å", "Voronoi_volume_A3": 15.1}, "guest_to_neighbours_A": {"Ir": [2.66, 2.67, 2.68, 2.71, 2.71, 2.72, 2.73, 2.75, 2.76, 2.77, 2.92, 3.26]}, "guest_Voronoi_volume_A3": 15.1, "largest_move_of_the_host_A": 0.04, "guest_Bader_charge_e": 0.39, "segregation_energy_eV": -0.05}}, {"form": "in place of Ir, 3.0 Å from the plane (the tightest site)", "such_places_per_nm2": 7.23, "r²SCAN": {"site_without_the_guest": {"neighbours": "12 Ir at a mean 2.70 Å", "Voronoi_volume_A3": 14.0}, "guest_to_neighbours_A": {"Ir": [2.6, 2.65, 2.66, 2.68, 2.69, 2.69, 2.7, 2.71, 2.71, 2.73, 2.74, 2.82]}, "guest_Voronoi_volume_A3": 13.9, "largest_move_of_the_host_A": 0.07, "guest_Bader_charge_e": 0.39, "segregation_energy_eV": 0.04}}], "lowest_form": {"segregation_energy_eV": {"r²SCAN": -0.16, "PBEsol": -0.15, "RPBE": -0.15}, "agreement": "The methods agree on the sign. In r²SCAN, PBEsol and RPBE the boundary binds the guest. They span 0.01 eV, or 6% of the largest."}, "cohesion": {"method": "The cell is parted at the weakest cut that was found for the clean boundary (others may be as weak) by 13 Å of vacuum, with a dipole correction, and relaxed. The change in the work of separation is the guest's energy on the faces less that in its lowest form at the boundary (Rice and Wang's measure), so a positive one strengthens it and a negative one embrittles it. This is ideal brittle parting, with no plasticity, and it matters only as far as the guest gathers there. r²SCAN relaxed 4 of the potential's forms on the faces. Some places that would also draw an added Ir atom out of the perfect crystal aren't counted for an added guest.", "lab_check": "This sort passed its lab check, of the sign of a guest's effect on cohesion in metals. Most of those measurements are loose, and the size of the change is unchecked.", "with_the_guest_in_its_lowest_form_on_or_just_under_either_face": {"form": "in place of Ir, in the outermost plane of a face", "r²SCAN": {"site_without_the_guest": {"neighbours": "6 Ir at a mean 2.62 Å"}, "guest_to_neighbours_A": {"Ir": [2.54, 2.56, 2.56, 2.71, 2.71, 2.73]}, "largest_move_of_the_host_A": 0.07, "guest_Bader_charge_e": 0.3, "change_in_work_function_eV": -0.04, "segregation_energy_eV": -1.21}, "change_in_work_of_separation_eV_per_guest": {"r²SCAN": -1.05, "PBEsol": -1.19, "RPBE": -1.04}, "at_this_coverage": {"r²SCAN": {"J_m2": -0.2, "percent_of_the_clean_work": -4.3}}, "agreement": "The methods agree on the sign. In r²SCAN, PBEsol and RPBE it lowers the work of separation of the boundary. They span 0.15 eV, or 13% of the largest."}, "with_the_guest_left_where_that_cut_finds_it": "That cut misses the guest, which stays 3.0 Å under a face."}, "structure": {"about": "The lowest form at the boundary, relaxed in r²SCAN, in Å, from the guest outwards. The boundary is normal to z.", "cell": [[8.88, -4.153, 0.0], [2.22, 8.306, 0.0], [0.0, 0.0, 25.233]], "atoms": "Cu 0.00 0.00 0.00; Ir 2.21 1.18 -1.04; Ir -2.22 -1.19 1.00; Ir 2.24 0.30 1.51; Ir 0.00 0.88 -2.57; Ir -2.21 1.50 0.49; Ir -0.01 2.66 -0.53; Ir 0.01 -2.67 0.49; Ir 2.21 -1.49 -0.53; Ir -0.01 -1.78 -2.09; Ir -2.24 -0.31 -1.57; Ir 0.02 1.84 2.06; Ir -0.13 -1.06 2.58; Ir -2.15 0.58 2.92; Ir 2.22 -2.30 2.05; Ir 2.20 2.95 0.99; Ir -2.22 -2.96 -1.04; Ir 2.19 -0.61 -3.10; Ir -2.22 2.37 -2.08; Ir 1.17 0.57 3.99; Ir 0.05 -3.58 2.93; Ir -2.35 3.09 2.59; Ir -4.41 0.30 1.50; Ir 4.43 -1.19 0.99; Ir 0.03 4.45 1.51; Ir 2.21 2.05 -3.60; Ir -2.22 0.58 -4.10; Ir 4.44 1.48 0.48; Ir 2.22 -3.26 -2.57; Ir 4.43 -0.30 -1.58; Ir 2.22 -4.15 -0.01; Ir -2.22 4.16 0.00; Ir -4.45 1.18 -1.04; Ir -0.02 3.55 -3.11; Ir -2.22 -2.09 -3.60; Ir -4.45 -1.49 -0.53; Ir -0.01 -4.45 -1.58; Ir -0.01 -0.90 -4.64; Ir 4.50 0.58 2.92; Ir -4.42 -2.30 2.06; Ir 0.98 3.09 4.34; Ir 4.42 2.38 -2.08; Ir 0.00 -3.57 -4.11; Ir 0.00 1.78 -5.15; Ir -4.46 -0.61 -3.11; Ir -1.09 -2.31 4.86; Ir 3.21 -1.06 4.35; Ir -1.09 0.29 5.42; Ir -3.44 -1.05 4.35; Ir 4.44 0.58 -4.11; Ir -4.44 2.05 -3.60; Ir -2.21 5.04 -2.57; Ir 2.21 -2.38 -5.15; Ir -2.23 3.25 -4.64; Ir 2.20 0.28 -5.68; Ir 1.10 -1.20 5.93; Ir -3.31 1.83 4.86; Ir 3.34 1.84 4.86; Ir 2.09 -5.22 2.58; Ir -1.05 4.73 3.99; Ir 3.38 -3.57 3.99; Ir -2.23 -1.20 -6.17; Ir 1.11 1.48 6.43; Ir -1.12 2.96 5.93; Ir 1.14 -3.86 5.42; Ir 2.20 2.96 -6.17; Ir -2.23 1.48 -6.68; Ir -0.04 -0.01 -7.19; Ir -0.01 -2.67 -6.68; Ir -0.02 4.44 -5.68; Ir -4.44 -2.38 -5.15; Ir 2.22 -5.05 -4.64; Ir -4.46 0.28 -5.68; Ir -1.12 -1.49 7.46; Ir 4.42 -1.20 -6.17; Ir -3.33 0.00 6.93; Ir 3.33 0.00 6.93; Ir -3.33 -2.67 6.43; Ir 3.33 -2.67 6.43; Ir -3.31 4.44 5.41; Ir -1.11 1.18 7.97; Ir 4.43 1.48 -6.68; Ir -1.11 -4.15 6.93; Ir -0.03 2.59 -7.75; Ir 2.19 -1.56 -7.75; Ir 1.11 -2.98 7.97; Ir 1.10 -0.30 8.50; Ir 3.32 2.66 7.46; Ir 2.18 -4.16 -7.19; Ir -3.34 2.66 7.46; Ir -2.26 4.14 -7.19; Ir 3.32 -5.35 5.93; Ir 2.32 1.34 -8.26; Ir -2.29 -0.30 -8.62; Ir -2.12 -2.81 -8.26; Ir -4.47 -1.56 -7.75; Ir 1.10 2.38 9.01; Ir -1.12 3.85 8.50; Ir -4.34 1.34 -8.26; Ir 4.37 -0.30 -8.62; Ir -0.07 -4.45 -8.62; Ir 1.04 -0.30 -9.69; Ir 3.32 -1.78 9.01; Ir -3.34 -1.78 9.01; Ir -1.11 -3.26 9.49; Ir 3.33 0.89 9.49; Ir -3.33 0.89 9.50; Ir -1.13 -0.61 10.04; Ir -3.33 5.33 7.96; Ir 3.32 -4.45 8.50; Ir -1.01 1.34 -10.04; Ir -1.18 3.86 -9.69; Ir 1.21 -2.81 -10.04; Ir -1.14 -1.56 -10.55; Ir -1.11 2.06 10.53; Ir 1.11 -2.10 10.53; Ir 1.11 0.58 11.03; Ir 3.26 -4.45 -9.69; Ir -3.35 3.54 10.04; Ir 1.09 -4.76 10.04; Ir 3.30 2.59 -10.55; Ir -3.36 2.59 -10.55; Ir 3.29 -0.01 -11.11; Ir -3.37 -0.01 -11.11; Ir 1.11 1.48 -11.63; Ir -3.23 5.49 -10.04; Ir 1.07 4.14 -11.11; Ir -1.11 4.73 11.03; Ir 3.33 -3.57 11.03; Ir 1.10 3.25 11.57; Ir 3.32 -0.90 11.57; Ir -3.34 -0.90 11.57; Ir 1.09 -1.20 -12.13; Ir -1.11 -2.38 12.08; Ir 3.33 -2.68 -11.63; Ir -3.33 -2.68 -11.63; Ir -1.13 2.95 -12.13; Ir 3.33 1.77 12.08; Ir -3.33 1.77 12.08; Ir -1.13 0.28 12.61; Ir -3.33 6.21 10.53; Ir 1.09 -3.87 12.61; Ir 3.31 -5.36 -12.13; Ir -3.35 4.43 12.61"}, "run_times": ["relaxations with the learned potential PET-MAD, which propose the guest's sites, 3 runs (108 to 144 atoms): 121 to 266 s each on 16 vCPUs (AMD EPYC, Intel Xeon).", "r²SCAN relaxation, 3 runs (108 to 109 atoms): 135 to 273 s each on 8 vCPUs (AMD EPYC).", "r²SCAN single point, with a search for lower electronic states, in the DFT code, 2 runs (108 to 144 atoms): 302 to 1,833 s each on 16 vCPUs (AMD EPYC).", "r²SCAN single point, with a search for lower electronic states, in the DFT code, 2 runs (108 to 144 atoms): 42 to 102 s each on one H200.", "PBEsol stresses of the perfect crystal, for its lattice, in the DFT code (1 atoms): 5 s on 16 vCPUs (AMD EPYC).", "PBEsol single point, with a search for lower electronic states, in the DFT code, 2 runs (108 atoms): 196 to 259 s each on 8 vCPUs (AMD EPYC).", "RPBE stresses of the perfect crystal, for its lattice, in the DFT code (1 atoms): 5 s on 16 vCPUs (AMD EPYC).", "RPBE single point, with a search for lower electronic states, in the DFT code, 2 runs (108 atoms): 175 to 384 s each on 8 vCPUs (AMD EPYC).", "r²SCAN relaxation, 8 runs (144 atoms): 290 to 1,221 s each on 16 vCPUs (AMD EPYC, Intel Xeon).", "r²SCAN relaxation, 6 runs (144 atoms): 17 to 24 s each on one H100.", "r²SCAN single point, with a search for lower electronic states, in the DFT code, 9 runs (144 atoms): 60 to 130 s each on one H100.", "PBEsol single point, with a search for lower electronic states, in the DFT code, 4 runs (144 atoms): 25 to 35 s each on one H100.", "PBEsol single point, with a search for lower electronic states, in the DFT code (144 atoms): 820 s on 16 vCPUs (Intel Xeon).", "RPBE single point, with a search for lower electronic states, in the DFT code, 4 runs (144 atoms): 36 to 56 s each on one H100.", "RPBE single point, with a search for lower electronic states, in the DFT code (144 atoms): 1,215 s on 16 vCPUs (Intel Xeon).", "r²SCAN relaxation (144 atoms): 23 s on one H200."]}